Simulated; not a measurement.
{"material": "F-43m CdS(100) on I4/mcm CsN₃(112)", "family": "junctions of semiconductors and insulators", "design": {"substrate": "CsN3", "film": "CdS F-43m", "fit": 1}, "method": "One abrupt interface between two stoichiometric slabs in vacuum, at 0 K, with the film strained to the substrate. Indices are on the axes of each space group's standard setting. Each crystal was relaxed beforehand in r²SCAN+rVV10 in VASP. The learned potential PET-MAD ranked its faces and endings, and with D3 chose the arrangement, and but for magnetic metals and some other magnets set the film's thinning and inner displacements and each slab's far face, which DFT holds as they are. r²SCAN+rVV10 in our DFT code (PAW, 480 eV, dipole correction) relaxed up to 6 Å on each side of the interface, and the same atoms of each slab alone, for up to three pairs of endings. The values are those of the pair with the highest work of separation less the cost of its two cuts, which is the potential's less what the bare slabs gain in DFT. Band edges are those of the unstrained bulk crystals in HSE06, plus any spin–orbit shift from r²SCAN in VASP, lined up by the atoms' potentials in each slab's middle, and followed to the interface along any field there.", "check_against_measurements": {"summary": "The valence offsets were compared with published measurements on 103 pairs, whatever face was measured, and the conduction offsets on 40, many of them derived from measured gaps. They were 0.91 and 0.93 eV off (root mean square). Half of the valence offsets were within 0.38 eV, but 19 missed by over 1 eV, and the worst by 3.9 eV. Sorted afterwards, those with a face that is said to be made neutral by a partly filled plane, or with a warning of a field, did no better than predicting no change, and those with a gap of over 6 eV were about 1.2 eV off. The work and the dipole are unchecked. About a fifth of the library was added after this comparison: most of its magnets, ordered alloys and semimetals, every crystal of over 24 atoms, and those with Pr, Nd or a noble gas.", "properties": {"valence offset": {"bar": "missed, with a mean error in a change of 0.92 eV, against a bar of 0.35 and 1.76 for predicting no change", "least_change_taken_as_resolved": "0.95 eV"}, "conduction offset": {"bar": "missed, with a mean error in a change of 0.70 eV, against a bar of 0.35 and 1.42 for predicting no change", "least_change_taken_as_resolved": "0.95 eV"}}}, "known_limit": "Our DFT code often warns that a k-mesh, which is shifted off Γ, lacks the crystal's symmetry. For 107 bulk crystals with that warning, the HSE06 gaps were within 0.1 eV of VASP's. Its effect on the slabs is untested.", "warnings": ["Nothing tests how far the two crystals would react in time, or whether this interface could be grown. Other faces, endings or oxygen contents can give very different values."], "caution": "Some of these results are doubtful; see the notes after them.", "substrate": {"formula": "CsN3", "space_group": "I4/mcm", "lattice_lengths_A": [6.496, 6.496, 7.977], "face": "(112)", "cells_in_the_ending": 1, "outer_planes_before_relaxing": "N, Cs₂N₄ at 0.8 Å, N at 1.6 Å", "on_the_relaxed_bare_face": "each element's outermost atom lies at a depth of 0.0 Å for N and 0.2 Å for Cs", "hse06_gap_eV": 5.4, "r2scan_rvv10_gap_without_spin_orbit_coupling_eV": 4.51, "spin_orbit_coupling_included": true, "bare_ionisation_energy_eV": 5.29, "bare_electron_affinity_eV": -0.11}, "film": {"formula": "CdS", "space_group": "F-43m", "lattice_lengths_A": [5.862, 5.862, 5.862], "face": "(100)", "cells_in_the_ending": 2, "outer_planes_before_relaxing": "Cd, S₂ at 1.5 Å, Cd₂ at 2.9 Å", "on_the_relaxed_bare_face": "each element's outermost atom lies at a depth of 0.0 Å for Cd and 0.1 Å for S", "note": "The lattice lengths are the unstrained crystal's, and the bare levels the strained film's.", "hse06_gap_eV": 2.11, "r2scan_rvv10_gap_without_spin_orbit_coupling_eV": 1.5, "spin_orbit_coupling_included": true, "bare_ionisation_energy_eV": 6.35, "bare_electron_affinity_eV": 4.24}, "fit": "6 cells of CdS(100) on 2 of CsN₃(112), with [010] along [11-1], in 111.8 Å² and 192 atoms; the film is strained by +4.5% and +3.8% in the plane and −7.1% along its normal", "values": {"valence_offset_eV": 0.86, "conduction_offset_eV": -2.43, "work_of_separation_J_per_m2": 0.49, "shortest_distance_across_A": 2.4, "interface_dipole_eV": 1.92, "alignment": "straddling (type I), with the lower conduction edge in CdS and the higher valence edge in CdS"}, "standard_errors": {}, "definitions": {"valence_offset_eV": "The film's valence edge less the substrate's.", "conduction_offset_eV": "The film's conduction edge less the substrate's.", "work_of_separation_J_per_m2": "The energy to part the interface into two relaxed slabs, with the film still strained.", "shortest_distance_across_A": "The shortest distance between an atom of the substrate and one of the film.", "interface_dipole_eV": "How far joining raises the film's levels against the substrate's, from where a common vacuum level puts them."}, "search": ["the learned potential PET-MAD, with D3's dispersion, relaxed 32 placings of 2 pairs of endings, and has a work of separation of 0.48 J/m² for this one", "CsN₃ ends, before relaxing and in one cell of its face, in N, Cs₂N₄ at 0.8 Å, N at 1.6 Å", "CdS(100) is made neutral by a partly filled outer plane, and ends, before relaxing and in 2 cells of its face, in Cd, S₂ at 1.5 Å, Cd₂ at 2.9 Å"], "other_endings": ["in the same DFT with CdS ending in S, Cd₂ at 1.5 Å, S₂ at 2.9 Å, which ranks 0.27 J/m² behind: valence offset +0.39 eV, conduction offset −2.90 eV, dipole +2.91 eV and work of separation 0.52 J/m², with a bare ionisation energy of 7.81 eV for CdS and Cd–N nearest across (its joined cell's furthest atom, of N, moved 2.68 Å; less sure, for a rearranged joined cell and a rearranged bare slab)"], "bonding": "shortest distance across 2.40 Å (Cd–N, the film's atom first); contacts within 1.17 times their covalent radii and 0.7 Å of both atoms' shortest: Cd–N 2.7 per nm² at 2.40–2.44 Å, S–Cs 6.3 per nm² at 3.38–4.03 Å", "structure": {"cell_A": [[6.084, 0.0, 0.0], [0.0, 18.375, 0.0], [0.0, 0.0, 51.2]], "symbols": "N Cs Cs N N N N N N Cs Cs N N N N N N Cs Cs N N N N N N Cs Cs N N N N N N Cs Cs N N N N N N Cs Cs N N N N N N Cs Cs N N N N N N Cs Cs N N N N N N Cs Cs N N N N N N Cs Cs N N N N N N Cs Cs N N N N N N Cs Cs N N N N N Cd S S Cd Cd S S Cd Cd S S Cd Cd S S Cd Cd S S Cd Cd S S Cd Cd S S Cd Cd S S Cd Cd S S Cd Cd S S Cd Cd S S Cd Cd S S Cd Cd S S Cd Cd S S Cd Cd S S Cd Cd S S Cd Cd S S Cd Cd S S Cd Cd S S Cd Cd S S Cd Cd S S Cd Cd S S Cd Cd S S Cd Cd S S Cd", "substrate_atoms": 96, "positions_from_the_learned_potential_A": [[1.76, 2.31, 6.78], [3.72, 4.63, 6.84], [3.72, 18.35, 6.84], [0.66, 2.31, 7.18], [0.68, 6.89, 6.92], [0.69, 5.72, 6.93], [0.68, 8.07, 6.9], [5.64, 2.3, 7.6], [4.2, 6.9, 9.06], [0.31, 0.02, 9.89], [0.3, 4.58, 9.9], [3.35, 6.9, 9.87], [3.35, 2.29, 9.86], [3.35, 1.11, 9.87], [3.34, 3.46, 9.86], [2.49, 6.89, 10.68], [0.87, 2.3, 12.15], [3.02, 4.59, 12.93], [3.02, 0.0, 12.93], [6.06, 2.3, 12.93], [6.06, 6.89, 12.93], [6.06, 5.71, 12.93], [6.06, 8.07, 12.93], [5.16, 2.3, 13.71], [3.48, 6.89, 15.17], [5.63, 0.0, 15.94], [5.63, 4.59, 15.94], [2.59, 6.89, 15.94], [2.59, 2.3, 15.94], [2.59, 1.11, 15.94], [2.59, 3.48, 15.94], [1.69, 6.89, 16.72], [0.07, 2.3, 18.17], [2.28, 4.61, 18.93], [2.2, 0.0, 18.96], [5.27, 2.3, 18.95], [5.36, 6.85, 19.02], [5.34, 5.68, 19.02], [5.39, 8.03, 19.02], [4.39, 2.29, 19.73], [3.05, 6.87, 21.08], [4.82, 0.09, 21.99], [4.96, 4.42, 22.15], [2.08, 6.75, 21.72], [1.87, 2.18, 21.94], [1.91, 1.0, 22.08], [1.83, 3.33, 21.78], [1.09, 6.64, 22.37], [1.76, 11.5, 6.78], [3.72, 13.82, 6.84], [3.72, 9.16, 6.84], [0.66, 11.49, 7.18], [0.68, 16.08, 6.92], [0.69, 14.91, 6.93], [0.68, 17.26, 6.9], [5.64, 11.49, 7.6], [4.2, 16.09, 9.06], [0.31, 9.21, 9.89], [0.3, 13.77, 9.9], [3.35, 16.08, 9.87], [3.35, 11.48, 9.86], [3.35, 10.3, 9.87], [3.34, 12.65, 9.86], [2.49, 16.08, 10.68], [0.87, 11.48, 12.15], [3.02, 13.78, 12.93], [3.02, 9.19, 12.93], [6.06, 11.48, 12.93], [6.06, 16.08, 12.93], [6.06, 14.89, 12.93], [6.06, 17.26, 12.93], [5.16, 11.48, 13.71], [3.48, 16.08, 15.17], [5.63, 9.19, 15.94], [5.63, 13.78, 15.94], [2.59, 16.08, 15.94], [2.59, 11.48, 15.94], [2.59, 10.3, 15.94], [2.59, 12.67, 15.94], [1.69, 16.08, 16.72], [0.01, 11.49, 18.24], [2.21, 13.74, 19.08], [2.35, 9.18, 18.91], [5.3, 11.54, 19.11], [5.25, 16.07, 19.02], [5.25, 14.89, 19.05], [5.24, 17.24, 18.98], [4.51, 11.59, 19.98], [2.61, 16.13, 21.25], [4.94, 9.21, 22.23], [4.79, 14.03, 22.25], [1.75, 16.34, 22.02], [1.79, 11.49, 21.98], [1.82, 10.37, 21.67], [1.75, 12.63, 22.29], [0.88, 16.54, 22.79], [4.75, 15.62, 44.42], [3.1, 1.71, 44.29], [0.31, 17.27, 44.28], [1.7, 3.36, 42.89], [4.74, 0.3, 42.9], [0.18, 1.84, 41.5], [3.24, 17.13, 41.5], [4.74, 3.36, 40.15], [1.7, 0.29, 40.15], [3.22, 1.83, 38.79], [0.18, 17.14, 38.79], [1.7, 15.61, 37.43], [4.74, 0.29, 37.43], [0.18, 1.83, 36.06], [3.22, 17.14, 36.06], [4.74, 15.61, 34.7], [1.7, 0.29, 34.7], [3.22, 1.83, 33.34], [0.18, 17.14, 33.34], [1.7, 3.36, 31.98], [4.74, 0.29, 31.98], [0.18, 1.83, 30.62], [3.22, 17.14, 30.62], [4.74, 15.61, 29.25], [1.7, 0.29, 29.25], [3.22, 1.82, 27.87], [0.18, 17.17, 27.9], [1.77, 15.71, 26.54], [4.73, 0.29, 26.48], [0.08, 1.83, 25.0], [3.41, 17.0, 25.06], [1.63, 0.08, 24.31], [4.75, 9.49, 44.42], [3.1, 13.96, 44.29], [0.31, 11.15, 44.28], [1.7, 15.61, 42.89], [4.74, 12.55, 42.9], [0.18, 14.09, 41.5], [3.24, 11.01, 41.5], [4.74, 15.61, 40.15], [1.7, 12.54, 40.15], [3.22, 14.08, 38.79], [0.18, 11.01, 38.79], [1.7, 9.48, 37.43], [4.74, 12.54, 37.43], [0.18, 14.08, 36.06], [3.22, 11.01, 36.06], [4.74, 9.48, 34.7], [1.7, 12.54, 34.7], [3.22, 14.08, 33.34], [0.18, 11.01, 33.34], [1.7, 15.61, 31.98], [4.74, 12.54, 31.98], [0.18, 14.08, 30.62], [3.22, 11.01, 30.62], [4.74, 9.48, 29.25], [1.7, 12.54, 29.25], [3.2, 14.08, 27.92], [0.21, 11.01, 27.94], [1.75, 9.52, 26.55], [4.74, 12.52, 26.62], [0.07, 14.21, 25.33], [3.36, 10.94, 25.12], [1.72, 12.63, 24.73], [4.75, 3.37, 44.42], [3.1, 7.84, 44.29], [0.31, 5.02, 44.28], [1.7, 9.49, 42.89], [4.74, 6.43, 42.9], [0.18, 7.96, 41.5], [3.24, 4.88, 41.5], [4.74, 9.48, 40.15], [1.7, 6.42, 40.15], [3.22, 7.95, 38.79], [0.18, 4.89, 38.79], [1.7, 3.36, 37.43], [4.74, 6.42, 37.43], [0.18, 7.95, 36.06], [3.22, 4.89, 36.06], [4.74, 3.36, 34.7], [1.7, 6.42, 34.7], [3.22, 7.95, 33.34], [0.18, 4.89, 33.34], [1.7, 9.48, 31.98], [4.74, 6.42, 31.98], [0.18, 7.95, 30.62], [3.22, 4.89, 30.62], [4.74, 3.36, 29.25], [1.7, 6.42, 29.25], [3.2, 7.96, 27.94], [0.22, 4.85, 27.88], [1.66, 3.25, 26.44], [4.69, 6.37, 26.62], [6.06, 8.13, 25.35], [3.24, 4.84, 25.15], [1.56, 6.47, 24.71]], "relaxed_positions_A": [[1.76, 2.31, 6.78], [3.72, 4.63, 6.84], [3.72, 18.35, 6.84], [0.66, 2.31, 7.18], [0.68, 6.89, 6.92], [0.69, 5.72, 6.93], [0.68, 8.07, 6.9], [5.64, 2.3, 7.6], [4.2, 6.9, 9.06], [0.31, 0.02, 9.89], [0.3, 4.58, 9.9], [3.35, 6.9, 9.87], [3.35, 2.29, 9.86], [3.35, 1.11, 9.87], [3.34, 3.46, 9.86], [2.49, 6.89, 10.68], [0.87, 2.3, 12.15], [3.02, 4.59, 12.93], [3.02, 0.0, 12.93], [6.06, 2.3, 12.93], [6.06, 6.89, 12.93], [6.06, 5.71, 12.93], [6.06, 8.07, 12.93], [5.16, 2.3, 13.71], [3.48, 6.89, 15.17], [5.63, 0.0, 15.94], [5.63, 4.59, 15.94], [2.59, 6.89, 15.94], [2.59, 2.3, 15.94], [2.59, 1.11, 15.94], [2.59, 3.48, 15.94], [1.69, 6.89, 16.72], [0.07, 2.3, 18.17], [2.28, 4.61, 18.91], [2.2, 0.01, 18.94], [5.27, 2.29, 18.95], [5.37, 6.86, 19.02], [5.34, 5.68, 19.01], [5.4, 8.04, 19.03], [4.39, 2.29, 19.72], [3.03, 6.86, 21.07], [4.8, 0.1, 21.98], [4.95, 4.41, 22.12], [2.06, 6.75, 21.71], [1.85, 2.19, 21.92], [1.88, 1.01, 22.07], [1.82, 3.34, 21.76], [1.07, 6.64, 22.36], [1.76, 11.5, 6.78], [3.72, 13.82, 6.84], [3.72, 9.16, 6.84], [0.66, 11.49, 7.18], [0.68, 16.08, 6.92], [0.69, 14.91, 6.93], [0.68, 17.26, 6.9], [5.64, 11.49, 7.6], [4.2, 16.09, 9.06], [0.31, 9.21, 9.89], [0.3, 13.77, 9.9], [3.35, 16.08, 9.87], [3.35, 11.48, 9.86], [3.35, 10.3, 9.87], [3.34, 12.65, 9.86], [2.49, 16.08, 10.68], [0.87, 11.48, 12.15], [3.02, 13.78, 12.93], [3.02, 9.19, 12.93], [6.06, 11.48, 12.93], [6.06, 16.08, 12.93], [6.06, 14.89, 12.93], [6.06, 17.26, 12.93], [5.16, 11.48, 13.71], [3.48, 16.08, 15.17], [5.63, 9.19, 15.94], [5.63, 13.78, 15.94], [2.59, 16.08, 15.94], [2.59, 11.48, 15.94], [2.59, 10.3, 15.94], [2.59, 12.67, 15.94], [1.69, 16.08, 16.72], [0.01, 11.48, 18.23], [2.2, 13.72, 19.07], [2.36, 9.17, 18.89], [5.31, 11.53, 19.11], [5.25, 16.08, 19.02], [5.25, 14.9, 19.05], [5.24, 17.26, 18.99], [4.52, 11.58, 19.98], [2.58, 16.12, 21.22], [4.92, 9.2, 22.18], [4.78, 14.05, 22.21], [1.73, 16.34, 21.99], [1.76, 11.48, 21.96], [1.8, 10.35, 21.66], [1.71, 12.62, 22.29], [0.87, 16.56, 22.77], [4.74, 15.62, 44.42], [3.09, 1.71, 44.29], [0.3, 17.27, 44.28], [1.69, 3.36, 42.89], [4.73, 0.31, 42.9], [0.17, 1.84, 41.5], [3.23, 17.14, 41.5], [4.74, 3.36, 40.15], [1.69, 0.3, 40.15], [3.21, 1.83, 38.79], [0.17, 17.14, 38.79], [1.69, 15.61, 37.43], [4.74, 0.3, 37.43], [0.17, 1.83, 36.07], [3.21, 17.14, 36.07], [4.74, 15.61, 34.7], [1.69, 0.3, 34.7], [3.21, 1.83, 33.34], [0.17, 17.14, 33.34], [1.69, 3.36, 31.98], [4.74, 0.3, 31.98], [0.17, 1.83, 30.62], [3.21, 17.14, 30.62], [4.74, 15.61, 29.26], [1.69, 0.3, 29.26], [3.21, 1.82, 27.87], [0.17, 17.17, 27.89], [1.76, 15.71, 26.53], [4.72, 0.3, 26.48], [0.06, 1.83, 24.98], [3.4, 17.01, 25.05], [1.6, 0.06, 24.28], [4.74, 9.49, 44.42], [3.09, 13.96, 44.29], [0.3, 11.15, 44.28], [1.69, 15.61, 42.89], [4.73, 12.56, 42.9], [0.17, 14.09, 41.5], [3.23, 11.01, 41.5], [4.74, 15.61, 40.15], [1.69, 12.55, 40.15], [3.21, 14.08, 38.79], [0.17, 11.01, 38.79], [1.69, 9.48, 37.43], [4.74, 12.55, 37.43], [0.17, 14.08, 36.07], [3.21, 11.01, 36.07], [4.74, 9.48, 34.7], [1.69, 12.55, 34.7], [3.21, 14.08, 33.34], [0.17, 11.01, 33.34], [1.69, 15.61, 31.98], [4.74, 12.55, 31.98], [0.17, 14.08, 30.62], [3.21, 11.01, 30.62], [4.74, 9.48, 29.26], [1.69, 12.55, 29.26], [3.19, 14.09, 27.91], [0.2, 11.01, 27.93], [1.74, 9.52, 26.53], [4.74, 12.53, 26.61], [0.06, 14.21, 25.29], [3.37, 10.93, 25.1], [1.73, 12.63, 24.72], [4.74, 3.37, 44.42], [3.09, 7.84, 44.29], [0.3, 5.02, 44.28], [1.69, 9.49, 42.89], [4.73, 6.43, 42.9], [0.17, 7.96, 41.5], [3.23, 4.89, 41.5], [4.74, 9.48, 40.15], [1.69, 6.42, 40.15], [3.21, 7.95, 38.79], [0.17, 4.89, 38.79], [1.69, 3.36, 37.43], [4.74, 6.42, 37.43], [0.17, 7.95, 36.07], [3.21, 4.89, 36.07], [4.74, 3.36, 34.7], [1.69, 6.42, 34.7], [3.21, 7.95, 33.34], [0.17, 4.89, 33.34], [1.69, 9.48, 31.98], [4.74, 6.42, 31.98], [0.17, 7.95, 30.62], [3.21, 4.89, 30.62], [4.74, 3.36, 29.26], [1.69, 6.42, 29.26], [3.19, 7.96, 27.92], [0.21, 4.85, 27.87], [1.65, 3.24, 26.42], [4.68, 6.37, 26.61], [6.04, 8.14, 25.31], [3.24, 4.84, 25.12], [1.54, 6.47, 24.71]], "largest_force_eV_per_A": 0.021}, "notes_on_the_results": {"warnings": ["CdS's bare levels, and so the dipole, are those of its partly filled plane, and may be far from a real surface's. So may the line-up, where the crystals hardly bond.", "Alone, the slab of CsN₃ has rearranged, moving an atom of N by 1.3 Å. Its bare levels are that slab's, and the work is measured against it."]}, "run_times": ["structure search with the learned potential PET-MAD and D3 (192 atoms): 859 s on 16 vCPUs (Intel Xeon).", "r²SCAN+rVV10 potentials and edges of a bulk crystal in our DFT code, 2 runs (2 to 8 atoms): 6 to 13 s each on 16 vCPUs (AMD EPYC, Intel Xeon).", "HSE06 band edges of a bulk crystal in our DFT code, 2 runs (2 to 8 atoms): 7 s each on 16 vCPUs (AMD EPYC, Intel Xeon).", "r²SCAN+rVV10 relaxation of a slab in our DFT code, 5 runs (96 to 192 atoms): 92 to 3,534 s each on 16 vCPUs (AMD EPYC).", "r²SCAN+rVV10 single point of a slab in our DFT code, 5 runs (96 to 192 atoms): 86 to 445 s each on 16 vCPUs (AMD EPYC, Intel Xeon)."]}